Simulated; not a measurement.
{"formula": "Ra2B2O5", "space_group": "P-1", "property": "band gap", "method": {"name": "HSE06, without phonons or spin–orbit coupling, but for the values that name the coupling", "program": "dft", "known_error": "In our tests on crystals other than halides to which it gave 4 to 6 eV, HSE06 missed 14 measured band gaps by 0.4 eV on average, nearly always too narrow, and 28 edges of absorption by as much, either way."}, "notes": ["The change that spin–orbit coupling makes to the gap is from HSE06 made self-consistent with it.", "Coordinates of k are in the reciprocal axes of the conventional cell.", "The remaining notes are on the crystal's structure and ground state.", "Nearly all the compounds of Ra from which the hull is built are copies of like elements' compounds, so a missing competing phase is likelier than usual."], "structure": {"cell": {"a": 4.553, "b": 6.473, "c": 10.43, "alpha": 78.38, "beta": 88.46, "gamma": 86.89}, "sites": [["Ra", "2i", 0.22, 0.1871, 0.0707], ["Ra", "2i", 0.259, 0.7193, 0.5838], ["B", "2i", 0.3083, 0.6197, 0.2094], ["B", "2i", 0.332, 0.1421, 0.6899], ["O", "2i", 0.2015, 0.4258, 0.2546], ["O", "2i", 0.223, 0.1541, 0.5679], ["O", "2i", 0.2827, 0.7317, 0.0855], ["O", "2i", 0.2838, 0.9843, 0.7936], ["O", "2i", 0.472, 0.6936, 0.3055]], "relaxed_in": "r²SCAN", "starting_structure": "a guess, made by putting other elements into another crystal's structure, with its cell estimated from like compounds, by learned potentials and a fit to DFT's volumes"}, "values": {"band_gap_eV": 5.08, "gap_type": "indirect", "valence_top_at": "zone-boundary point k = (0, 0.5, 0)", "conduction_bottom_at": "Γ", "least_direct_gap_eV": 5.33, "least_direct_gap_at": "Γ", "band_gap_with_spin_orbit_eV": 5.06, "least_direct_gap_with_spin_orbit_eV": 5.31}, "ground_state": {"method": "r²SCAN", "program": "dft", "energy_above_hull_meV_per_atom": 0, "band_gap_eV": 4.01, "band_gap_with_spin_orbit_eV": 4.0, "magnetic_order": "none"}, "run_times": {"this_property": ["HSE06 single point with band energies, 2 runs (18 atoms): 29 s (18 k-points, bands at 1 k-point) and 38 s (24 k-points, bands at 5 k-points) on 16 vCPUs (Intel Xeon).", "HSE06+SOC single point with band energies (18 atoms, 18 k-points, bands at 1 k-point): 14 min on 32 vCPUs (Intel Xeon).", "Together these used 7.6 vCPU-hours."]}}